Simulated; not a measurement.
{"formula": "Ti4Mn3Cu", "space_group": "P4/mmm", "property": "magnetocrystalline anisotropy and orbital moments", "method": {"name": "r²SCAN with spin–orbit coupling, in the projected form, by second variation, summed by tetrahedra", "program": "dft", "known_error": "On 20 ferromagnetic metals in our tests, given their measured structures and orders, it had the measured easy direction for 16 and the anisotropy constant within a factor of two for 10, but another order can reverse its sign. r²SCAN has no unique form for spins that can tilt. On 60 random magnets with small cells, in the DFT code but with smearing, older PAW data and coarser k-meshes, the spin–orbit part in its multicollinear form, which we trust less, differed from the projected form's by a median of 21%, and had the other sign for 6. In the projected form, second variation came within 10% of self-consistent runs for 56 of the 58 of those that had both."}, "notes": ["The anisotropy is for 0 K, and includes the dipolar energy. We haven't tested the orbital moments against measurements.", "An element's sites are numbered as they come in the structure.", "The remaining notes are on the crystal's structure and ground state.", "r²SCAN can give a metal moments that are too large, or that the real one lacks, and can choose the wrong order."], "caution": "The crystal's structure or ground state is in some doubt; see the notes after the results.", "values": {"anisotropy_constant_MJ_per_m3": -0.062, "anisotropy_energy_meV_per_magnetic_atom": -0.014, "easy_plane_at_right_angles_to": "c", "direction_is_clear_of_the_k_point_error": true, "spin_magnetisation_T": 0.2, "orbital_moments_μB": {"spins along c": {"Ti1": -0.01, "Ti2": -0.004, "Mn1": 0.008, "Mn2": 0.011, "Cu": -0.001}, "spins along a": {"Ti1": -0.009, "Ti2": -0.003, "Mn1": 0.01, "Mn2": 0.01, "Cu": 0.002}}}, "structure": {"cell": {"a": 3.009, "c": 12.181}, "sites": [["Ti", "2g", 0, 0, 0.134], ["Ti", "2g", 0, 0, 0.3671], ["Mn", "1c", 0.5, 0.5, 0], ["Mn", "2h", 0.5, 0.5, 0.2538], ["Cu", "1d", 0.5, 0.5, 0.5]], "relaxed_in": "r²SCAN", "starting_structure": "a guess, made by putting other elements into another crystal's structure, and relaxing or resizing it with learned potentials"}, "ground_state": {"method": "r²SCAN", "program": "dft", "energy_above_hull_meV_per_atom": 9, "magnetic_order": "ferrimagnetic", "kind_of_order_is_decided_in_this_method": false}, "notes_on_the_results": {"notes": ["Spin–orbit coupling is added to the collinear state by second variation. In r²SCAN the spin moments within atomic spheres are Ti1 −0.66, Ti2 −0.24, Mn1 2.89, Mn2 0.73 μB. The magnetic atoms are taken to be those of Mn1 and Mn2.", "The spins lie in the plane at right angles to c. Along c they cost 0.0141 meV per magnetic atom more, so K = −0.062 MJ/m³, to within about 0.020 from the k-points and how they are summed.", "In meV per magnetic atom, the energy along a less that along c is made of +0.0117 from spin–orbit coupling in second variation with smearing, −0.0090 from removing the smearing and −0.0168 from the dipolar fields between the atoms (without a sample's shape). Half the change in each element's spin–orbit energy is Ti +0.0036, Mn +0.0067, Cu +0.0017. That splits what two elements cause together equally between them, and would add up to the first part if second order were exact. The shares leave out what removing the smearing adds, so they are at best a rough guide to which element causes the anisotropy.", "Orbital moments are means over a site's atoms, projected on orthogonalised (Löwdin) atomic orbitals, in second variation, and positive where parallel to the atom's spin.", "The anisotropy field 2|K|/M would be 0.78 T, but no field, magnetic hardness or energy product is given as a value where μ₀M is under 0.2 T.", "The dipolar part is summed over the spin density of the run without spin–orbit coupling. It leaves out each atom's field on itself, taking an atom to be all the points that lie nearest to it. With touching spheres as the atoms, it would be −0.0165 meV per magnetic atom, in place of −0.0168.", "In its projected form, r²SCAN sees the spin density only along the direction that is being tested, so a tilt of the spins away from that direction has no exchange field.", "The finest k-mesh has 3,456 points. The directions' energies are summed on it by tetrahedra, which have no smearing but converge more slowly with the k-mesh. The density, the spin and orbital moments and the elements' shares have a Gaussian smearing of 0.1 eV. The PAW data and the cutoff, of 528 eV, are the defaults of the DFT code.", "The remaining notes are on the crystal's structure and ground state.", "The magnetic order is undecided, since the lowest states are too close to rank with confidence."]}, "run_times": {"this_property": ["r²SCAN single point (8 atoms, 432 k-points, spin-polarised): 30 s on 4 vCPUs (Intel Xeon).", "NumPy and SciPy, dipolar sum over the spin density: 5 s on 4 vCPUs (Intel Xeon).", "r²SCAN single point with force-theorem magnetic anisotropy, continued from the converged state (8 atoms, 432 k-points, 3,456-point k-mesh for the non-self-consistent bands, spin-polarised): 3.4 min on 4 vCPUs (Intel Xeon).", "Together these used 16 vCPU-minutes."]}}